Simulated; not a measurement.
{"series": "Ordered monolayers: R = biphenyl-4-yl; bare Rh(111); 4.60 molecules per nm²", "what_changes": "the head", "about": "These values are gathered from the members' own records, and the series may have further members that aren't given here. A pair of members is compared in the methods that have both. The methods disagree on it if two put it in opposite orders, each by more than any stated margin, and it's otherwise too close to tell if one is within that margin. Signs are counted likewise. A percentage is null where the mean size is within the margin. Agreement between methods doesn't show that they're right.", "quantities": [{"quantity": "the energy of the equation, per molecule, in eV", "methods_and_checks": ["Plane-wave PAW DFT in VASP 6.6.1, at 0 K with no vibrations. rev-vdW-DF2 relaxed the structures, and r²SCAN+rVV10, optB88-vdW and BEEF-vdW are single points on those. These calculations missed our marks against measured monolayers, as their changes of work function are off by 69 to 87%, mostly too negative, and their energies are unchecked. A second, harder search of 55 random layers found a packing over 0.1 eV lower for 3 of them, by up to 0.3 eV (16%). It moved their changes of work function, which depend strongly on the packing, by about 0.14 eV (12%) on average, and by up to 1.6 eV."], "members": [{"member": "R–COOH → RCOO* + ½ H₂", "rev-vdW-DF2": -1.51, "r²SCAN+rVV10": -1.74, "optB88-vdW": -1.87, "BEEF-vdW": -0.97}, {"member": "R–PO(OH)₂ → RPO₃H* + ½ H₂", "rev-vdW-DF2": -2.03, "r²SCAN+rVV10": -2.41, "optB88-vdW": -2.42, "BEEF-vdW": -1.17}, {"member": "R–SH → RS* + ½ H₂", "rev-vdW-DF2": -2.36, "r²SCAN+rVV10": -2.62, "optB88-vdW": -2.52, "BEEF-vdW": -1.66}], "agreement": {"margin": 0.1, "all methods": {"on_each_member's_sign": {"agree": 3, "disagree": 0}, "on_each_pair's_order": {"agree": 2, "disagree": 0, "too_close_to_tell": 1}}, "r²SCAN+rVV10 against rev-vdW-DF2": {"on_each_member's_sign": {"agree": 3, "disagree": 0}, "on_each_pair's_order": {"agree": 3, "disagree": 0}, "mean_difference": -0.29, "mean_absolute_difference_as_percent_of_the_mean_size": 14.7, "mean_absolute_difference_in_changes_between_members_as_percent_of_their_mean_size": 17.6}, "optB88-vdW against rev-vdW-DF2": {"on_each_member's_sign": {"agree": 3, "disagree": 0}, "on_each_pair's_order": {"agree": 2, "disagree": 0, "too_close_to_tell": 1}, "mean_difference": -0.303, "mean_absolute_difference_as_percent_of_the_mean_size": 15.4, "mean_absolute_difference_in_changes_between_members_as_percent_of_their_mean_size": 27.1}, "BEEF-vdW against rev-vdW-DF2": {"on_each_member's_sign": {"agree": 3, "disagree": 0}, "on_each_pair's_order": {"agree": 3, "disagree": 0}, "mean_difference": 0.7, "mean_absolute_difference_as_percent_of_the_mean_size": 35.6, "mean_absolute_difference_in_changes_between_members_as_percent_of_their_mean_size": 37.6}}}, {"quantity": "the change of work function, in eV", "methods_and_checks": ["Plane-wave PAW DFT in VASP 6.6.1, at 0 K with no vibrations. rev-vdW-DF2 relaxed the structures, and r²SCAN+rVV10, optB88-vdW and BEEF-vdW are single points on those. These calculations missed our marks against measured monolayers, as their changes of work function are off by 69 to 87%, mostly too negative, and their energies are unchecked. A second, harder search of 55 random layers found a packing over 0.1 eV lower for 3 of them, by up to 0.3 eV (16%). It moved their changes of work function, which depend strongly on the packing, by about 0.14 eV (12%) on average, and by up to 1.6 eV."], "members": [{"member": "R–COOH → RCOO* + ½ H₂", "rev-vdW-DF2": -1.95, "r²SCAN+rVV10": -1.9, "optB88-vdW": -1.9, "BEEF-vdW": -1.76}, {"member": "R–PO(OH)₂ → RPO₃H* + ½ H₂", "rev-vdW-DF2": -2.17, "r²SCAN+rVV10": -2.11, "optB88-vdW": -2.14, "BEEF-vdW": -1.96}, {"member": "R–SH → RS* + ½ H₂", "rev-vdW-DF2": -2.27, "r²SCAN+rVV10": -2.23, "optB88-vdW": -2.21, "BEEF-vdW": -2.07}], "agreement": {"margin": 0.3, "all methods": {"on_each_member's_sign": {"agree": 3, "disagree": 0}, "on_each_pair's_order": {"agree": 1, "disagree": 0, "too_close_to_tell": 2}}, "r²SCAN+rVV10 against rev-vdW-DF2": {"on_each_member's_sign": {"agree": 3, "disagree": 0}, "on_each_pair's_order": {"agree": 1, "disagree": 0, "too_close_to_tell": 2}, "mean_difference": 0.05, "mean_absolute_difference_as_percent_of_the_mean_size": 2.3, "mean_absolute_difference_in_changes_between_members_as_percent_of_their_mean_size": null}, "optB88-vdW against rev-vdW-DF2": {"on_each_member's_sign": {"agree": 3, "disagree": 0}, "on_each_pair's_order": {"agree": 1, "disagree": 0, "too_close_to_tell": 2}, "mean_difference": 0.0467, "mean_absolute_difference_as_percent_of_the_mean_size": 2.2, "mean_absolute_difference_in_changes_between_members_as_percent_of_their_mean_size": null}, "BEEF-vdW against rev-vdW-DF2": {"on_each_member's_sign": {"agree": 3, "disagree": 0}, "on_each_pair's_order": {"agree": 1, "disagree": 0, "too_close_to_tell": 2}, "mean_difference": 0.2, "mean_absolute_difference_as_percent_of_the_mean_size": 9.4, "mean_absolute_difference_in_changes_between_members_as_percent_of_their_mean_size": null}}}]}